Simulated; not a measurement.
{"material": "F-43m SiGe(110) on P6₃/mmc CuScO₂(11-20)", "family": "junctions of semiconductors and insulators", "design": {"substrate": "CuScO2", "film": "SiGe", "fit": 1}, "method": "One abrupt interface between two stoichiometric slabs in vacuum, at 0 K, with the film strained to the substrate. Indices are on the axes of each space group's standard setting. Each crystal was relaxed beforehand in r²SCAN+rVV10 in VASP. The learned potential PET-MAD ranked its faces and endings, and with D3 chose the arrangement, and but for magnetic metals and some other magnets set the film's thinning and inner displacements and each slab's far face, which DFT holds as they are. r²SCAN+rVV10 in our DFT code (PAW, 480 eV, dipole correction) relaxed up to 6 Å on each side of the interface, and the same atoms of each slab alone, for up to three pairs of endings. The values are those of the pair with the highest work of separation less the cost of its two cuts, which is the potential's less what the bare slabs gain in DFT. Band edges are those of the unstrained bulk crystals in HSE06, plus any spin–orbit shift from r²SCAN in VASP, lined up by the atoms' potentials in each slab's middle, and followed to the interface along any field there.", "check_against_measurements": {"summary": "The valence offsets were compared with published measurements on 103 pairs, whatever face was measured, and the conduction offsets on 40, many of them derived from measured gaps. They were 0.91 and 0.93 eV off (root mean square). Half of the valence offsets were within 0.38 eV, but 19 missed by over 1 eV, and the worst by 3.9 eV. Sorted afterwards, those with a face that is said to be made neutral by a partly filled plane, or with a warning of a field, did no better than predicting no change, and those with a gap of over 6 eV were about 1.2 eV off. The work and the dipole are unchecked. About a fifth of the library was added after this comparison: most of its magnets, ordered alloys and semimetals, every crystal of over 24 atoms, and those with Pr, Nd or a noble gas.", "properties": {"valence offset": {"bar": "missed, with a mean error in a change of 0.92 eV, against a bar of 0.35 and 1.76 for predicting no change", "least_change_taken_as_resolved": "0.95 eV"}, "conduction offset": {"bar": "missed, with a mean error in a change of 0.70 eV, against a bar of 0.35 and 1.42 for predicting no change", "least_change_taken_as_resolved": "0.95 eV"}}}, "known_limit": "Our DFT code often warns that a k-mesh, which is shifted off Γ, lacks the crystal's symmetry. For 107 bulk crystals with that warning, the HSE06 gaps were within 0.1 eV of VASP's. Its effect on the slabs is untested.", "warnings": ["Nothing tests how far the two crystals would react in time, or whether this interface could be grown. Other faces, endings or oxygen contents can give very different values."], "caution": "Some of these results are doubtful; see the notes after them.", "substrate": {"formula": "CuScO2", "space_group": "P6_3/mmc", "lattice_lengths_A": [3.212, 3.212, 11.378], "face": "(11-20)", "cells_in_the_ending": 1, "outer_planes_before_relaxing": "Cu₂Sc₂O₄, Cu₂Sc₂O₄ at 1.6 Å", "on_the_relaxed_bare_face": "each element's outermost atom lies at a depth of 0.0 Å for O, 0.1 Å for Sc and 0.1 Å for Cu", "hse06_gap_eV": 3.65, "r2scan_rvv10_gap_without_spin_orbit_coupling_eV": 2.55, "spin_orbit_coupling_included": true, "bare_ionisation_energy_eV": 4.91, "bare_electron_affinity_eV": 1.26}, "film": {"formula": "SiGe", "space_group": "F-43m", "lattice_lengths_A": [5.53, 5.53, 5.53], "face": "(110)", "cells_in_the_ending": 1, "outer_planes_before_relaxing": "SiGe, SiGe at 2.0 Å", "on_the_relaxed_bare_face": "each element's outermost atom lies at a depth of 0.0 Å for Ge and 0.8 Å for Si", "note": "The lattice lengths are the unstrained crystal's, and the bare levels the strained film's.", "hse06_gap_eV": 1.01, "r2scan_rvv10_gap_without_spin_orbit_coupling_eV": 0.72, "spin_orbit_coupling_included": true, "bare_ionisation_energy_eV": 5.07, "bare_electron_affinity_eV": 4.06}, "fit": "3 cells of SiGe(110) on 1 of CuScO₂(11-20), with [001] along [1-100], in 63.3 Å² and 174 atoms; the film is strained by +0.6% and −3.0% in the plane and +0.5% along its normal", "values": {"valence_offset_eV": 1.96, "conduction_offset_eV": -0.68, "work_of_separation_J_per_m2": 1.5, "shortest_distance_across_A": 1.7, "interface_dipole_eV": 2.12, "alignment": "straddling (type I), with the lower conduction edge in SiGe and the higher valence edge in SiGe"}, "standard_errors": {}, "definitions": {"valence_offset_eV": "The film's valence edge less the substrate's.", "conduction_offset_eV": "The film's conduction edge less the substrate's.", "work_of_separation_J_per_m2": "The energy to part the interface into two relaxed slabs, with the film still strained.", "shortest_distance_across_A": "The shortest distance between an atom of the substrate and one of the film.", "interface_dipole_eV": "How far joining raises the film's levels against the substrate's, from where a common vacuum level puts them."}, "search": ["the learned potential PET-MAD, with D3's dispersion, relaxed 32 placings, and has a work of separation of 1.42 J/m² for this one", "CuScO₂ ends, before relaxing and in one cell of its face, in Cu₂Sc₂O₄, Cu₂Sc₂O₄ at 1.6 Å", "SiGe ends, before relaxing and in one cell of its face, in SiGe, SiGe at 2.0 Å", "the far face of SiGe, away from the interface, is capped with hydrogen, which the count of atoms includes"], "other_endings": [], "bonding": "shortest distance across 1.70 Å (Si–O, the film's atom first); contacts within 1.17 times their covalent radii and 0.7 Å of both atoms' shortest: Si–O 3.2 per nm² at 1.70–1.72 Å, Ge–O 1.6 per nm² at 2.00 Å, Si–Cu 3.2 per nm² at 2.32–2.75 Å, Ge–Cu 1.6 per nm² at 2.34 Å, Ge–Sc 1.6 per nm² at 2.74 Å", "structure": {"cell_A": [[5.564, 0.0, 0.0], [0.0, 11.378, 0.0], [0.0, 0.0, 56.0]], "symbols": "Cu Cu Sc Sc O O O O Cu Cu Sc Sc O O O O Cu Cu Sc Sc O O O O Cu Cu Sc Sc O O O O Cu Cu Sc Sc O O O O Cu Cu Sc Sc O O O O Cu Cu Sc Sc O O O O Cu Cu Sc Sc O O O O Cu Cu Sc Sc O O O O Cu Cu Sc Sc O O O O Cu Cu Sc Sc O O O O Cu Cu Sc Sc O O O O Ge Si Ge Si Ge Si Ge Si Ge Si Ge Si Ge Si Ge Si Ge Si Ge Si Ge Si Ge Si H H Ge Si Ge Si Ge Si Ge Si Ge Si Ge Si Ge Si Ge Si Ge Si Ge Si Ge Si Ge Si H H Ge Si Ge Si Ge Si Ge Si Ge Si Ge Si Ge Si Ge Si Ge Si Ge Si Ge Si Ge Si H H", "substrate_atoms": 96, "positions_from_the_learned_potential_A": [[1.07, 2.84, 7.01], [4.5, 8.53, 7.02], [2.78, 11.37, 6.99], [2.78, 5.68, 6.99], [1.07, 1.03, 6.87], [4.49, 10.33, 6.88], [4.49, 6.72, 6.88], [1.07, 4.65, 6.88], [3.66, 2.84, 8.48], [1.9, 8.53, 8.48], [5.56, 11.38, 8.31], [5.56, 5.69, 8.31], [3.71, 1.03, 8.42], [1.85, 10.35, 8.43], [1.85, 6.72, 8.42], [3.71, 4.66, 8.43], [0.94, 2.84, 9.99], [4.63, 8.53, 9.99], [2.78, 0.0, 10.06], [2.78, 5.69, 10.06], [0.93, 1.01, 10.01], [4.64, 10.36, 10.01], [4.63, 6.7, 10.01], [0.93, 4.67, 10.02], [3.71, 2.84, 11.61], [1.85, 8.53, 11.61], [5.56, 0.0, 11.61], [5.56, 5.69, 11.61], [3.71, 1.02, 11.61], [1.85, 10.36, 11.61], [1.85, 6.71, 11.61], [3.71, 4.67, 11.61], [0.93, 2.84, 13.21], [4.64, 8.53, 13.21], [2.78, 0.0, 13.21], [2.78, 5.69, 13.21], [0.93, 1.02, 13.21], [4.64, 10.36, 13.21], [4.64, 6.71, 13.21], [0.93, 4.67, 13.21], [3.71, 2.84, 14.82], [1.85, 8.53, 14.82], [5.56, 0.0, 14.82], [5.56, 5.69, 14.82], [3.71, 1.02, 14.82], [1.85, 10.36, 14.82], [1.85, 6.71, 14.82], [3.71, 4.67, 14.82], [0.93, 2.84, 16.43], [4.64, 8.53, 16.43], [2.78, 0.0, 16.43], [2.78, 5.69, 16.43], [0.93, 1.02, 16.43], [4.64, 10.36, 16.43], [4.64, 6.71, 16.43], [0.93, 4.67, 16.43], [3.71, 2.84, 18.03], [1.85, 8.53, 18.03], [5.56, 0.0, 18.03], [5.56, 5.69, 18.03], [3.71, 1.02, 18.03], [1.85, 10.36, 18.03], [1.85, 6.71, 18.03], [3.71, 4.67, 18.03], [0.96, 2.86, 19.62], [4.66, 8.54, 19.66], [2.79, 11.37, 19.6], [2.79, 5.71, 19.61], [0.94, 1.04, 19.62], [4.65, 10.36, 19.66], [4.64, 6.7, 19.66], [0.94, 4.69, 19.67], [3.68, 2.88, 21.26], [1.82, 8.56, 21.22], [0.01, 0.07, 21.18], [0.01, 5.69, 21.21], [3.7, 1.04, 21.16], [1.84, 10.38, 21.25], [1.86, 6.74, 21.29], [3.69, 4.72, 21.33], [1.0, 2.99, 22.98], [4.75, 8.66, 22.75], [2.8, 0.05, 22.79], [2.78, 5.78, 22.86], [1.01, 1.14, 22.78], [4.7, 10.47, 22.9], [4.61, 6.83, 22.77], [0.93, 4.86, 22.99], [3.95, 3.1, 23.95], [0.47, 8.85, 24.96], [5.53, 0.37, 24.32], [5.54, 6.07, 24.34], [3.85, 1.31, 23.88], [1.7, 10.48, 24.73], [1.82, 6.84, 24.71], [3.94, 4.86, 24.54], [1.0, 10.46, 47.88], [5.17, 0.98, 47.89], [3.8, 8.56, 45.94], [2.38, 10.45, 45.95], [1.02, 10.45, 43.98], [5.16, 8.56, 43.98], [3.8, 8.55, 42.02], [2.38, 10.45, 42.02], [1.02, 10.45, 40.05], [5.16, 8.55, 40.05], [3.8, 8.55, 38.09], [2.38, 10.45, 38.09], [1.02, 10.45, 36.12], [5.16, 8.55, 36.12], [3.8, 8.55, 34.16], [2.38, 10.45, 34.16], [1.02, 10.45, 32.19], [5.16, 8.55, 32.19], [3.77, 8.55, 30.25], [2.37, 10.45, 30.21], [1.08, 10.44, 28.2], [5.15, 8.6, 28.32], [4.08, 8.57, 26.22], [2.56, 10.45, 26.2], [1.9, 10.46, 49.13], [4.29, 0.98, 49.1], [1.0, 2.87, 47.88], [5.17, 4.77, 47.89], [3.8, 0.97, 45.94], [2.38, 2.87, 45.95], [1.02, 2.87, 43.98], [5.16, 0.97, 43.98], [3.8, 0.97, 42.02], [2.38, 2.87, 42.02], [1.02, 2.87, 40.05], [5.16, 0.97, 40.05], [3.8, 0.97, 38.09], [2.38, 2.87, 38.09], [1.02, 2.87, 36.12], [5.16, 0.97, 36.12], [3.8, 0.97, 34.16], [2.38, 2.87, 34.16], [1.02, 2.87, 32.19], [5.16, 0.97, 32.19], [3.79, 0.95, 30.28], [2.4, 2.88, 30.24], [1.02, 2.84, 28.3], [5.18, 0.94, 28.37], [3.79, 1.07, 26.48], [2.02, 2.68, 26.14], [1.9, 2.87, 49.13], [4.29, 4.77, 49.1], [1.0, 6.67, 47.88], [5.17, 8.56, 47.89], [3.8, 4.76, 45.94], [2.38, 6.66, 45.95], [1.02, 6.66, 43.98], [5.16, 4.76, 43.98], [3.8, 4.76, 42.02], [2.38, 6.66, 42.02], [1.02, 6.66, 40.05], [5.16, 4.76, 40.05], [3.8, 4.76, 38.09], [2.38, 6.66, 38.09], [1.02, 6.66, 36.12], [5.16, 4.76, 36.12], [3.8, 4.76, 34.16], [2.38, 6.66, 34.16], [1.02, 6.66, 32.19], [5.16, 4.76, 32.19], [3.82, 4.78, 30.18], [2.36, 6.64, 30.19], [0.99, 6.72, 28.2], [5.16, 4.74, 28.16], [3.41, 4.63, 26.43], [2.47, 6.81, 26.27], [1.9, 6.67, 49.13], [4.29, 8.56, 49.1]], "relaxed_positions_A": [[1.07, 2.84, 7.01], [4.5, 8.53, 7.02], [2.78, 11.37, 6.99], [2.78, 5.68, 6.99], [1.07, 1.03, 6.87], [4.49, 10.33, 6.88], [4.49, 6.72, 6.88], [1.07, 4.65, 6.88], [3.66, 2.84, 8.48], [1.9, 8.53, 8.48], [5.56, 11.38, 8.31], [5.56, 5.69, 8.31], [3.71, 1.03, 8.42], [1.85, 10.35, 8.43], [1.85, 6.72, 8.42], [3.71, 4.66, 8.43], [0.94, 2.84, 9.99], [4.63, 8.53, 9.99], [2.78, 0.0, 10.06], [2.78, 5.69, 10.06], [0.93, 1.01, 10.01], [4.64, 10.36, 10.01], [4.63, 6.7, 10.01], [0.93, 4.67, 10.02], [3.71, 2.84, 11.61], [1.85, 8.53, 11.61], [5.56, 0.0, 11.61], [5.56, 5.69, 11.61], [3.71, 1.02, 11.61], [1.85, 10.36, 11.61], [1.85, 6.71, 11.61], [3.71, 4.67, 11.61], [0.93, 2.84, 13.21], [4.64, 8.53, 13.21], [2.78, 0.0, 13.21], [2.78, 5.69, 13.21], [0.93, 1.02, 13.21], [4.64, 10.36, 13.21], [4.64, 6.71, 13.21], [0.93, 4.67, 13.21], [3.71, 2.84, 14.82], [1.85, 8.53, 14.82], [5.56, 0.0, 14.82], [5.56, 5.69, 14.82], [3.71, 1.02, 14.82], [1.85, 10.36, 14.82], [1.85, 6.71, 14.82], [3.71, 4.67, 14.82], [0.93, 2.84, 16.43], [4.64, 8.53, 16.43], [2.78, 0.0, 16.43], [2.78, 5.69, 16.43], [0.93, 1.02, 16.43], [4.64, 10.36, 16.43], [4.64, 6.71, 16.43], [0.93, 4.67, 16.43], [3.71, 2.84, 18.03], [1.85, 8.53, 18.03], [5.56, 0.0, 18.03], [5.56, 5.69, 18.03], [3.71, 1.02, 18.03], [1.85, 10.36, 18.03], [1.85, 6.71, 18.03], [3.71, 4.67, 18.03], [0.97, 2.87, 19.55], [4.69, 8.54, 19.68], [2.79, 11.33, 19.61], [2.8, 5.73, 19.65], [0.95, 1.06, 19.57], [4.67, 10.36, 19.65], [4.66, 6.71, 19.66], [0.95, 4.69, 19.66], [3.67, 2.9, 21.16], [1.81, 8.58, 21.21], [0.0, 0.18, 21.21], [0.03, 5.65, 21.25], [3.68, 1.07, 21.05], [1.81, 10.4, 21.24], [1.87, 6.75, 21.29], [3.7, 4.72, 21.33], [1.23, 3.04, 24.0], [4.72, 8.69, 22.76], [2.76, 0.12, 22.78], [2.79, 5.76, 22.9], [1.02, 1.23, 22.74], [4.66, 10.51, 22.85], [4.63, 6.85, 22.76], [0.94, 4.85, 23.01], [3.95, 3.16, 24.11], [0.48, 8.97, 24.94], [5.49, 0.46, 24.25], [5.58, 6.1, 24.34], [3.9, 1.45, 23.61], [1.7, 10.59, 24.7], [1.86, 6.88, 24.68], [3.97, 4.94, 24.58], [0.98, 10.52, 47.84], [5.16, 1.04, 47.85], [3.79, 8.62, 45.9], [2.37, 10.52, 45.91], [1.01, 10.52, 43.94], [5.15, 8.62, 43.94], [3.79, 8.62, 41.98], [2.37, 10.52, 41.98], [1.0, 10.52, 40.01], [5.15, 8.62, 40.01], [3.79, 8.62, 38.05], [2.37, 10.52, 38.05], [1.0, 10.52, 36.08], [5.15, 8.62, 36.08], [3.79, 8.62, 34.12], [2.37, 10.52, 34.12], [1.0, 10.52, 32.15], [5.15, 8.62, 32.15], [3.75, 8.64, 30.22], [2.35, 10.53, 30.18], [1.06, 10.52, 28.15], [5.14, 8.69, 28.29], [4.07, 8.67, 26.17], [2.56, 10.56, 26.18], [1.88, 10.53, 49.09], [4.28, 1.04, 49.06], [0.98, 2.94, 47.84], [5.16, 4.83, 47.85], [3.79, 1.04, 45.9], [2.37, 2.93, 45.91], [1.01, 2.93, 43.94], [5.15, 1.04, 43.94], [3.79, 1.04, 41.98], [2.37, 2.93, 41.98], [1.0, 2.93, 40.01], [5.15, 1.04, 40.01], [3.79, 1.04, 38.05], [2.37, 2.93, 38.05], [1.0, 2.93, 36.08], [5.15, 1.04, 36.08], [3.79, 1.04, 34.12], [2.37, 2.93, 34.12], [1.0, 2.93, 32.15], [5.15, 1.04, 32.15], [3.76, 1.03, 30.27], [2.38, 2.95, 30.18], [0.97, 2.88, 28.24], [5.12, 1.0, 28.36], [3.9, 1.12, 26.38], [2.12, 2.76, 26.13], [1.88, 2.94, 49.09], [4.28, 4.84, 49.06], [0.98, 6.73, 47.84], [5.16, 8.63, 47.85], [3.79, 4.83, 45.9], [2.37, 6.73, 45.91], [1.01, 6.73, 43.94], [5.15, 4.83, 43.94], [3.79, 4.83, 41.98], [2.37, 6.72, 41.98], [1.0, 6.72, 40.01], [5.15, 4.83, 40.01], [3.79, 4.83, 38.05], [2.37, 6.72, 38.05], [1.0, 6.72, 36.08], [5.15, 4.83, 36.08], [3.79, 4.83, 34.12], [2.37, 6.72, 34.12], [1.0, 6.72, 32.15], [5.15, 4.83, 32.15], [3.8, 4.85, 30.16], [2.36, 6.72, 30.15], [0.97, 6.81, 28.16], [5.18, 4.81, 28.16], [3.41, 4.75, 26.49], [2.49, 6.91, 26.26], [1.88, 6.73, 49.09], [4.28, 8.63, 49.06]], "largest_force_eV_per_A": 0.077}, "notes_on_the_results": {"warnings": ["Alone, the slab of SiGe has states deep in its gap, as a face that isn't fully reconstructed does. Its bare levels, the dipole and the work may therefore be far from a real surface's, and so may the line-up where the crystals hardly bond.", "The joined cell has rearranged, moving an atom of Cu in CuScO₂ by 1.5 Å, and another search could end elsewhere.", "The crystals have begun to react or mix, and the values include that. These atoms have lost at least half of their shortest bonds to their own crystal, and are bonded to the other: 1 Cu of CuScO₂ (from O to Ge) and 1 O of CuScO₂ (from Cu to Si)."]}, "run_times": ["structure search with the learned potential PET-MAD and D3 (174 atoms): 522 s on 16 vCPUs (AMD EPYC).", "r²SCAN+rVV10 potentials and edges of a bulk crystal in our DFT code, 2 runs (2 to 8 atoms): 3 to 4 s each on 16 vCPUs (AMD EPYC).", "HSE06 band edges of a bulk crystal in our DFT code, 2 runs (2 to 8 atoms): 4 to 6 s each on 16 vCPUs (AMD EPYC).", "r²SCAN+rVV10 relaxation of a slab in our DFT code, 3 runs (78 to 174 atoms): 77 to 961 s each on 16 vCPUs (AMD EPYC).", "r²SCAN+rVV10 single point of a slab in our DFT code, 3 runs (78 to 174 atoms): 32 to 133 s each on 16 vCPUs (AMD EPYC)."]}